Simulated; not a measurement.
{"formula": "K2Ac2Ti3O10", "space_group": "I4/mmm", "property": "effective masses", "method": {"name": "r²SCAN without spin–orbit coupling or phonons, as the bare bands' conductivity masses, averaged over each edge's carriers at 300 K", "program": "The DFT code and BoltzTraP2 26.3.1", "known_error": "In our tests against HSE06 with spin–orbit coupling, r²SCAN's mean masses were 8% off for the electrons of 12 semiconductors and 13% off for the holes of nine, which were mostly too light."}, "notes": ["A carrier's mass is the harmonic mean over directions.", "The distance to the next band is the least at one k-point, among the states within 0.1 eV of the edge.", "Spin–orbit coupling on its heavy atoms can change the masses markedly.", "Values are capped at 50 mₑ. A heavier mass is only rough, and the interpolation's noise can make it far too light.", "Coordinates of k are in the reciprocal axes of the conventional cell.", "The remaining notes are on the crystal's structure and ground state.", "The gap in r²SCAN is typically 20 to 30% too narrow, by our tests."], "caution": "Some of these results are doubtful; see the notes after them.", "values": {"electron_mass_mₑ": 0.7, "electron_masses_by_direction_mₑ": {"in the ab plane": 0.47, "along c": "over 50"}, "electron_density_of_states_mass_mₑ": 1.2, "effective_density_of_conduction_states_at_300_K_per_cm3": 3.3e+19, "conduction_bottom_at": "zone-boundary point k = (0, 0, 1)", "distance_to_the_next_conduction_band_eV": 0.57, "hole_mass_mₑ": 2.7, "hole_masses_by_direction_mₑ": {"in the ab plane": 1.8, "along c": 28}, "hole_density_of_states_mass_mₑ": 7.3, "effective_density_of_valence_states_at_300_K_per_cm3": 4.9e+20, "valence_top_at": "zone-boundary point k = (0.5, 0.5, 0.5)", "distance_to_the_next_valence_band_eV": 0.0}, "structure": {"cell": {"a": 3.917, "c": 30.072}, "sites": [["K", "4e", 0, 0, 0.2922], ["Ac", "4e", 0, 0, 0.4279], ["Ti", "2a", 0, 0, 0], ["Ti", "4e", 0, 0, 0.1432], ["O", "4c", 0, 0.5, 0], ["O", "4e", 0, 0, 0.0642], ["O", "4e", 0, 0, 0.2008], ["O", "8g", 0, 0.5, 0.1302]], "relaxed_in": "r²SCAN", "starting_structure": "a guess, made by putting other elements into another crystal's structure, and relaxing or resizing it with learned potentials"}, "ground_state": {"method": "r²SCAN", "program": "dft", "energy_above_hull_meV_per_atom": 0, "magnetic_order": "none"}, "notes_on_the_results": {"notes": ["Electrons, whose edge lies at the zone-boundary point k = (0, 0, 1): 0.47 mₑ in the ab plane and over 100000 along c, with a harmonic mean of 0.70. Their density-of-states mass, with all bands and valleys, is 1.19 mₑ. At the edge's own wavevector, the next band lies 0.60 eV higher. Among the states within 0.1 eV of the edge, that vertical distance falls to about 0.57 eV.", "Two bands meet at the valence top, to within 5 meV.", "HSE06 puts the valence top at zone-boundary point k = (0.5, 0.5, 0), so the holes' masses may differ from these.", "With spin–orbit coupling the valence top is at Γ, so the holes' masses may differ from these."]}, "run_times": {"this_property": ["r²SCAN single point with band energies, 2 runs (17 atoms, 49 k-points): 13 s (bands at 2 k-points) and 30 s (bands at 35 k-points) on 4 vCPUs (Intel Xeon).", "r²SCAN single point with band energies, 5 runs (17 atoms, 49 k-points): from 15 s (bands at 320 k-points) to 23 s (bands at 249 k-points) on 16 vCPUs, summing to 1.7 min.", "BoltzTraP2, band interpolation and Boltzmann transport (17 atoms, 8 bands, 546 irreducible k-points): 14 s on 4 vCPUs (AMD EPYC).", "Together these used 30 vCPU-minutes."]}}